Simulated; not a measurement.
{"property": "local vibrational modes of a defect", "host": "bixbyite Y₂O₃", "formula": "Y2O3", "defect": "Si on a site of Y paired with a vacancy of O", "symbol": "Si_Y–v_O", "charge": "+2", "space_group_of_the_host": "Ia-3", "series": ["Local modes of Si on a site of Y paired with another defect, in bixbyite Y₂O₃", "Local modes of Si_Y–v_O in bixbyite Y₂O₃, by charge", "Local modes of Si_Y–v_O(+2) across hosts"], "method": "Every value is calculated by DFT, and not measured, in the plane-wave PAW program VASP 6.6.1, and is in the meta-GGA r²SCAN unless it's under another method's name. The cell has 80 sites, on the lattice of r²SCAN in our DFT code, with one mean-value k-point, a cutoff of 500 eV and the PAW files O_GW_new, Si and Y_sv. Its charge has a uniform background, and its forces no correction for that. Each run began with a rough one in PBEsol, from neutral atoms, whose mismatch in charge can set off a BRMIX warning there. The form and spin that it starts from were the lowest at this charge in HSE06, in a search of many sites, shapes and spins in our DFT code, on an earlier build, in which this charge is stable for some Fermi levels. That leaves out states whose carrier spreads into the host's bands. Such a search misses a lower form in about 4% of cases. r²SCAN relaxed that start, and moved the light atom (Si#1) by ±0.02 Å along three axes. The other force constants began as the perfect supercell's in r²SCAN, with guessed springs for new bonds. Those that a local mode needs were then calculated, by further moves along it, until at least 95% of it lay along calculated moves. That analysis is by our own code. To compare methods, the screened hybrid HSE06 and the GGAs PBEsol and RPBE were each set to relax the defect in that cell, and to move it there along the highest of those modes, up to three (only the highest of a degenerate set), allowing for a small change in their shape. All keep that one lattice. Each method's own would change its values. There is no dispersion term, spin–orbit coupling, temperature or zero-point expansion of the lattice.", "lab_check": "For modes of heavier atoms, r²SCAN passed a check against 45 measured lines in semiconductors, with none in an oxide. It found no mode for one. Its harmonic values of the rest were 2.0% off on average and 9% at worst, and its changes between defects in one host were 8% off, with the right sign in 269 of the 270 that were over 3%. HSE06 was about 2% off, and PBEsol and RPBE 3 to 4% too low. Over both H and heavier atoms, 45 isotope shifts were 4.6% off. Most of the measured lines were read in abstracts, reviews and tables, and no mode in a gap of the host's bands was among them.", "known_error": "In 95 defects in oxides, nitrides and other crystals with wide gaps, a cell of about twice this size changed local modes by 0.5% on average and 2.6% at most, but for one that relaxed otherwise. A 2×2×2 k-mesh changed those of about 120 defects by 0.2% on average and 3% at most. Harder PAW files at 950 eV changed 115 defects' modes by 0.5% on average and 7% at most. Moving every atom changed three defects' by at most 0.2%. A mode near a band's edge can count as local in one cell and not in another, and one can be missed if it's weakly localised, above all in a gap, or if it lies mostly on a displaced neighbour. Under 1,000 cm⁻¹ HSE06's values, which come from its forces, are now and then rough. ", "definitions": "A local mode here lies outside the perfect crystal's phonon bands (over 1% above their top, or in a gap and 2.5% clear of them), and has at least 30% of its kinetic energy on the light atoms and their neighbours. The defect's other atoms may have modes of their own, which are given apart, and only where they were calculated and lie over 2% above the bands. The point group is that of the atoms within about 3 Å of the defect, to 0.05 Å. Modes that it makes degenerate are given as one, at their mean, since the cell's shape and its k-points can split them, and can lower the point group too. Wavenumbers are harmonic unless they're called anharmonic, and are for each element's commonest isotope. Whether a mode shows in infrared absorption or Raman scattering isn't calculated. A light atom's force constants and own wavenumbers are with every other atom held, along its three principal axes, and aren't lines of a spectrum. Its quartiles are those of the wavenumbers among which its kinetic energy along that axis is shared once all atoms move. Inside the host's bands these are rough, since they rest mostly on the perfect crystal's force constants, and are no sharp lines. A small v is a vacancy.", "structure_in_r²SCAN": {"shape": "One Si lies 0.33 Å from a 6-fold site of Y, with 4 O at 1.68 to 1.69 Å. A 4-fold site of O is empty, 2.49 Å from the Si.", "point_group": "C1", "atoms_Å": {"Si#1": "0.000 0.000 0.000", "O#2": "1.027 -0.917 0.966", "O#3": "-0.874 1.036 0.997", "O#4": "-0.896 -0.938 -1.074", "O#5": "1.037 0.917 -0.970"}, "largest_force_left_eV/Å": 0.007}, "electrons_in_r²SCAN": {"net_spin_μB": 1, "least_gap_within_one_spin_at_the_k_point_eV": 1.72, "energies_of_other_net_spins_above_it_unrelaxed_eV": {"3 μB": 4.54}}, "top_of_the_host's_phonon_bands_in_r²SCAN": "619 cm⁻¹, from the force constants of a perfect cell of 160 sites. Those lack the long-range field of the longest longitudinal optical waves, which may lie higher, or in a gap. Without that field a gap among the optical bands can also close, and a mode in it then isn't listed.", "local_modes": [{"r²SCAN_wavenumber_cm⁻¹": 789, "degeneracy": 1, "lies": "27% above the host's phonon bands", "shares_of_its_kinetic_energy": {"Si#1": 0.45, "O#2": 0.25, "O#4": 0.17, "O#3": 0.06}, "moves_for_a_longest_of_1": {"Si#1": "-0.40 -0.10 -0.91", "O#2": "0.59 -0.53 0.61", "O#3": "-0.21 0.31 0.33", "O#4": "0.44 0.44 0.52", "O#5": "-0.09 -0.10 0.16"}, "changes_of_bonds_with_those_moves": {"Si#1–O#3": 0.89, "Si#1–O#2": 1.71, "Si#1–O#4": -1.66, "Si#1–O#5": -0.42}, "direction_of_Si#1's_move": "22° from a ⟨110⟩ direction", "isotopes_in_r²SCAN": [{"change": "³⁰Si in place of ²⁸Si at Si#1", "wavenumber_cm⁻¹": 778, "shift_cm⁻¹": -11.5}], "by_method_cm⁻¹": {"r²SCAN": 789, "HSE06": 799, "PBEsol": 763, "RPBE": 767}, "methods'_range_as_%_of_their_mean": 4.6}, {"r²SCAN_wavenumber_cm⁻¹": 782, "degeneracy": 1, "lies": "26% above the host's phonon bands", "shares_of_its_kinetic_energy": {"Si#1": 0.44, "O#3": 0.23, "O#2": 0.21, "O#5": 0.04, "O#4": 0.02}, "moves_for_a_longest_of_1": {"Si#1": "0.68 -0.66 -0.31", "O#2": "-0.55 0.55 -0.46", "O#3": "-0.53 0.60 0.54", "O#4": "0.08 0.22 0.19", "O#5": "-0.28 -0.17 0.25"}, "changes_of_bonds_with_those_moves": {"Si#1–O#3": 1.91, "Si#1–O#2": -1.5, "Si#1–O#4": -0.49, "Si#1–O#5": -0.64}, "direction_of_Si#1's_move": "17° from a ⟨111⟩ direction", "isotopes_in_r²SCAN": [{"change": "³⁰Si in place of ²⁸Si at Si#1", "wavenumber_cm⁻¹": 771, "shift_cm⁻¹": -11.4}], "by_method_cm⁻¹": {"r²SCAN": 782, "HSE06": 788, "PBEsol": 753, "RPBE": 761}, "methods'_range_as_%_of_their_mean": 4.6}, {"r²SCAN_wavenumber_cm⁻¹": 765, "degeneracy": 1, "lies": "24% above the host's phonon bands", "motion": "It mainly stretches O#5–Si#1.", "shares_of_its_kinetic_energy": {"O#5": 0.54, "Si#1": 0.35, "O#3": 0.02, "O#4": 0.02}, "moves_for_a_longest_of_1": {"Si#1": "-0.31 -0.49 0.19", "O#2": "0.00 0.06 -0.02", "O#3": "-0.09 0.16 0.09", "O#4": "0.10 0.14 0.10", "O#5": "0.59 0.59 -0.56"}, "changes_of_bonds_with_those_moves": {"Si#1–O#3": 0.23, "Si#1–O#2": -0.23, "Si#1–O#4": -0.51, "Si#1–O#5": 1.56}, "direction_of_Si#1's_move": "21° from a ⟨111⟩ direction", "isotopes_in_r²SCAN": [{"change": "³⁰Si in place of ²⁸Si at Si#1", "wavenumber_cm⁻¹": 756, "shift_cm⁻¹": -8.5}, {"change": "¹⁸O in place of ¹⁶O at O#5", "wavenumber_cm⁻¹": 745, "shift_cm⁻¹": -20.2}], "by_method_cm⁻¹": {"r²SCAN": 765, "HSE06": 767, "PBEsol": 732, "RPBE": 745}, "methods'_range_as_%_of_their_mean": 4.6}, {"r²SCAN_wavenumber_cm⁻¹": 731, "degeneracy": 1, "lies": "18% above the host's phonon bands", "motion": "It's mostly a motion of other atoms, with under a tenth of its kinetic energy on Si#1.", "shares_of_its_kinetic_energy": {"O#4": 0.36, "O#3": 0.27, "O#2": 0.2, "Si#1": 0.08, "O#5": 0.07}, "moves_for_a_longest_of_1": {"Si#1": "0.33 0.14 -0.02", "O#2": "0.39 -0.47 0.44", "O#3": "-0.54 0.53 0.42", "O#4": "-0.62 -0.53 -0.58", "O#5": "0.18 0.27 -0.28"}, "changes_of_bonds_with_those_moves": {"Si#1–O#3": 0.95, "Si#1–O#2": 0.63, "Si#1–O#4": 1.24, "Si#1–O#5": 0.13}, "isotopes_in_r²SCAN": [{"change": "³⁰Si in place of ²⁸Si at Si#1", "wavenumber_cm⁻¹": 729, "shift_cm⁻¹": -2.6}]}], "light_atoms_in_r²SCAN": [{"atom": "Si#1", "neighbours_Å": {"O#3": 1.682, "O#2": 1.682, "O#4": 1.685, "O#5": 1.69}, "principal_axes": [{"axis": "0.07 0.51 0.86", "force_constant_eV/Å²": 37.0, "own_wavenumber_cm⁻¹": 600, "quartiles_cm⁻¹": [290, 580, 790]}, {"axis": "0.84 -0.49 0.22", "force_constant_eV/Å²": 34.7, "own_wavenumber_cm⁻¹": 581, "quartiles_cm⁻¹": [290, 500, 780]}, {"axis": "0.54 0.71 -0.46", "force_constant_eV/Å²": 31.6, "own_wavenumber_cm⁻¹": 555, "quartiles_cm⁻¹": [220, 480, 760]}]}], "bonds_by_method_Å": {"mean from Si#1 to O#3, O#2, O#4 and O#5": {"r²SCAN": 1.685, "HSE06": 1.683, "PBEsol": 1.698, "RPBE": 1.698}}, "host_crystal": {"primitive_cell_Å": ["5.3045 5.3045 5.3045", "5.3045 -5.3045 -5.3045", "-5.3045 5.3045 -5.3045"], "supercell_matrices": {"80 sites": [[1, 0, 1], [0, 1, 1], [-1, -1, 0]]}}, "run_times": ["r²SCAN relaxation, force constants and local modes, in VASP, in the small cell (79 atoms): 3,822 s on 16 vCPUs (AMD EPYC).", "HSE06 relaxation and displacements, in VASP, in the small cell (79 atoms): 10,082 s on 32 vCPUs (AMD EPYC).", "PBEsol relaxation and displacements, in VASP, in the small cell (79 atoms): 2,149 s on 16 vCPUs (Intel Xeon).", "RPBE relaxation and displacements, in VASP, in the small cell (79 atoms): 2,319 s on 16 vCPUs (AMD EPYC).", "r²SCAN single point at another spin, in VASP, in the small cell (79 atoms): 400 s on 16 vCPUs (AMD EPYC)."]}